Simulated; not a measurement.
{"subject": "Segregation of W to the Σ11 (113)[1-10] symmetric tilt boundary of Cu (fcc)", "series": ["Guests at the Σ11 (113)[1-10] symmetric tilt boundary of Cu (fcc), in which the guest changes", "W at the grain boundaries of Cu (fcc), in which the boundary changes", "W at the Σ11 (113)[1-10] symmetric tilt boundary of fcc metals, in which the host changes"], "method": "Plane-wave PAW r²SCAN, at a cutoff of 450 eV, with no spin–orbit coupling, zero-point energy or entropy. The periodic cell has 176 sites and one guest for every 0.85 nm² of the boundary, 9.8 Å from its images. Its size is fixed, and its second boundary, whose atoms are held, is 12.0 Å away. The learned potential PET-MAD proposed forms at the boundary from 19 starts. r²SCAN relaxed 4 of those forms, mostly the likeliest to be lowest. The perfect crystal, in a cell of 108 sites, was searched likewise. The starts had the guest both on sites and in holes, and an atom that it replaces goes to the perfect crystal. A guest beside a vacancy wasn't tried, and a large one may lie lower there. Relaxations ran to 0.015 eV/Å, looser than the program's default, on 4 k-points with a Gaussian smearing of 0.25 eV. Each energy is a single point on 30 k-points, at a smearing of 0.15 eV, with a search for lower electronic states, extrapolated to no smearing. In those the program solves a few k-points and interpolates to the rest, which isn't its default, and the search's trials take a coarser mesh. The other cells' meshes are about as dense. The other methods are such single points on r²SCAN's lowest structures, scaled to their own volume of Cu: PBEsol (360 eV, lengths × 0.9964) and RPBE (360 eV, lengths × 1.0269). Neighbours are an element's atoms up to 1.25 times as far as its nearest. A segregation energy is a form's energy less that of the guest's lowest form in the perfect crystal, so a negative one means that the boundary binds it. Whether the guest would dissolve or precipitate isn't tested.", "known_errors": "In our tests on 14 cases in metals, twice the area moved the lowest segregation energy by 0.04 eV on average (6% of the mean size, and at most 0.20 eV), and the change in the work of separation by 0.05 eV on average (5% of the mean size, and at most 0.39 eV). Harder searches on other potentials found a form over 0.05 eV lower, in the bulk or at the boundary, in none of 40 random cases, and on the faces in 1 of 40.", "lab_check": "This sort missed its lab check, of segregation energies in metals. Differences between guests' enthalpies in one metal were off by 0.43 eV, or 139% of their measured size. The median of three of our higher-energy boundaries stood for a polycrystal. Ours is the lowest site's energy at 0 K, while a measurement is made hot, and averages over many sites.", "clean_boundary": {"method": "r²SCAN", "crystal": "fcc", "sigma": 11, "disorientation_deg": 50.48, "energy_J_m2": 0.348, "excess_volume_A": 0.14, "work_of_separation_J_m2": 3.36, "roomiest_hole_radius_A": 1.92, "roomiest_hole_radius_in_the_bulk_A": 1.79, "repeat_in_coincidence_cells": 1, "found_by": "A search of 2,376 trials on interatomic potentials, ranked by the learned PET-MAD, varied the grains' slide, the boundary's number of atoms and its repeat, at the crystal's composition. r²SCAN relaxed the lowest candidates, and this is the lowest of those that ended soundly, or the simplest that ties with it."}, "in_the_perfect_crystal": [{"form": "in place of Cu", "r²SCAN": {"site_without_the_guest": {"neighbours": "12 Cu at a mean 2.53 Å", "Voronoi_volume_A3": 11.4}, "guest_to_neighbours_A": {"Cu": [2.57, 2.57, 2.57, 2.57, 2.57, 2.57, 2.57, 2.57, 2.57, 2.57, 2.57, 2.57]}, "guest_Voronoi_volume_A3": 12.0, "largest_move_of_the_host_A": 0.04, "guest_Bader_charge_e": 0.57, "guest_Hirshfeld_moment_muB": 0.0}, "PBEsol": {"guest_Hirshfeld_moment_muB": 0.0}, "RPBE": {"guest_Hirshfeld_moment_muB": 0.0}}], "at_the_boundary": [{"form": "in place of Cu, on the plane (the roomiest site)", "such_places_per_nm2": 9.43, "r²SCAN": {"site_without_the_guest": {"neighbours": "12 Cu at a mean 2.57 Å", "Voronoi_volume_A3": 12.1}, "guest_to_neighbours_A": {"Cu": [2.56, 2.56, 2.57, 2.57, 2.59, 2.59, 2.6, 2.6, 2.65, 2.65, 2.66, 2.66]}, "guest_Voronoi_volume_A3": 12.7, "largest_move_of_the_host_A": 0.07, "guest_Bader_charge_e": 0.59, "guest_Hirshfeld_moment_muB": 0.0, "segregation_energy_eV": -0.19}, "PBEsol": {"guest_Hirshfeld_moment_muB": 0.0}, "RPBE": {"guest_Hirshfeld_moment_muB": 0.0}}, {"form": "in place of Cu, 2.2 Å from the plane", "such_places_per_nm2": 18.87, "r²SCAN": {"site_without_the_guest": {"neighbours": "12 Cu at a mean 2.53 Å", "Voronoi_volume_A3": 11.5}, "guest_to_neighbours_A": {"Cu": [2.54, 2.56, 2.56, 2.56, 2.56, 2.58, 2.58, 2.58, 2.59, 2.59, 2.59, 2.59]}, "guest_Voronoi_volume_A3": 12.1, "largest_move_of_the_host_A": 0.07, "guest_Bader_charge_e": 0.57, "guest_Hirshfeld_moment_muB": 0.0, "segregation_energy_eV": -0.14}}, {"form": "in place of Cu, 3.3 Å from the plane (the tightest site)", "such_places_per_nm2": 18.87, "r²SCAN": {"site_without_the_guest": {"neighbours": "12 Cu at a mean 2.52 Å", "Voronoi_volume_A3": 11.4}, "guest_to_neighbours_A": {"Cu": [2.55, 2.55, 2.56, 2.56, 2.56, 2.57, 2.57, 2.57, 2.58, 2.58, 2.58, 2.58]}, "guest_Voronoi_volume_A3": 12.0, "largest_move_of_the_host_A": 0.09, "guest_Bader_charge_e": 0.58, "guest_Hirshfeld_moment_muB": 0.0, "segregation_energy_eV": -0.07}}, {"form": "in place of Cu, 1.2 Å from the plane", "such_places_per_nm2": 18.87, "r²SCAN": {"site_without_the_guest": {"neighbours": "11 Cu at a mean 2.52 Å", "Voronoi_volume_A3": 11.8}, "guest_to_neighbours_A": {"Cu": [2.45, 2.56, 2.56, 2.57, 2.57, 2.57, 2.58, 2.59, 2.59, 2.61, 2.61]}, "guest_Voronoi_volume_A3": 12.5, "largest_move_of_the_host_A": 0.13, "guest_Bader_charge_e": 0.59, "guest_Hirshfeld_moment_muB": 0.0, "segregation_energy_eV": -0.03}}], "lowest_form": {"segregation_energy_eV": {"r²SCAN": -0.19, "PBEsol": -0.21, "RPBE": -0.12}, "agreement": "The methods agree on the sign. In r²SCAN, PBEsol and RPBE the boundary binds the guest. They span 0.09 eV, or 43% of the largest."}, "cohesion": {"method": "The cell is parted at the weakest cut that was found for the clean boundary (others may be as weak) by 13 Å of vacuum, with a dipole correction, and relaxed. The change in the work of separation is the guest's energy on the faces less that in its lowest form at the boundary (Rice and Wang's measure), so a positive one strengthens it and a negative one embrittles it. This is ideal brittle parting, with no plasticity, and it matters only as far as the guest gathers there. r²SCAN relaxed 3 of the potential's forms on the faces.", "lab_check": "This sort passed its lab check, of the sign of a guest's effect on cohesion in metals. Most of those measurements are loose, and the size of the change is unchecked.", "with_the_guest_in_its_lowest_form_on_or_just_under_either_face": {"form": "in place of Cu, 2.0 Å beneath the outermost plane of a face", "r²SCAN": {"site_without_the_guest": {"neighbours": "12 Cu at a mean 2.52 Å", "Voronoi_volume_A3": 11.3}, "guest_to_neighbours_A": {"Cu": [2.48, 2.48, 2.55, 2.56, 2.56, 2.57, 2.57, 2.58, 2.59, 2.59, 2.61, 2.62]}, "guest_Voronoi_volume_A3": 11.9, "largest_move_of_the_host_A": 0.13, "guest_Bader_charge_e": 0.6, "guest_Hirshfeld_moment_muB": 0.0, "change_in_work_function_eV": -0.1, "segregation_energy_eV": -0.27}, "PBEsol": {"guest_Hirshfeld_moment_muB": 0.0}, "RPBE": {"guest_Hirshfeld_moment_muB": 0.0}, "change_in_work_of_separation_eV_per_guest": {"r²SCAN": -0.07, "PBEsol": -0.05, "RPBE": -0.12}, "at_this_coverage": {"r²SCAN": {"J_m2": -0.01, "percent_of_the_clean_work": -0.4}}, "agreement": "In r²SCAN and RPBE it lowers the work of separation of the boundary. In PBEsol the value is within 0.05 eV of zero. They span 0.07 eV, or 58% of the largest."}, "with_the_guest_left_where_that_cut_finds_it": {"form": "in place of Cu, in the outermost plane of a face", "r²SCAN": {"site_without_the_guest": {"neighbours": "7 Cu at a mean 2.48 Å"}, "guest_to_neighbours_A": {"Cu": [2.49, 2.55, 2.55, 2.56, 2.57, 2.57, 2.57]}, "largest_move_of_the_host_A": 0.09, "guest_Bader_charge_e": 0.41, "guest_Hirshfeld_moment_muB": 2.15, "change_in_work_function_eV": -0.01, "segregation_energy_eV": 1.13}, "PBEsol": {"guest_Hirshfeld_moment_muB": 1.14}, "RPBE": {"guest_Hirshfeld_moment_muB": 2.11}, "change_in_work_of_separation_eV_per_guest": {"r²SCAN": 1.33, "PBEsol": 1.54, "RPBE": 1.45}, "at_this_coverage": {"r²SCAN": {"J_m2": 0.25, "percent_of_the_clean_work": 7.5}}, "agreement": "The methods agree on the sign. In r²SCAN, PBEsol and RPBE it raises the work of this parting, which isn't the easiest. They span 0.21 eV, or 14% of the largest."}}, "structure": {"about": "The lowest form at the boundary, relaxed in r²SCAN, in Å, from the guest outwards. The boundary is normal to z.", "cell": [[5.057, -8.386, 0.0], [5.057, 8.386, 0.0], [0.0, 0.0, 24.006]], "atoms": "W 0.00 0.00 0.00; Cu -2.56 0.10 0.00; Cu 2.56 0.10 0.00; Cu -0.01 -2.26 -1.22; Cu 0.00 -2.26 1.22; Cu 1.27 -0.30 -2.24; Cu 1.27 -0.30 2.24; Cu -1.28 -0.30 2.24; Cu -1.29 -0.30 -2.24; Cu 1.27 1.99 -1.20; Cu 1.27 1.99 1.20; Cu -1.27 2.00 1.20; Cu -1.28 2.00 -1.20; Cu 2.51 -2.19 -1.20; Cu -2.52 -2.19 1.20; Cu 2.52 -2.20 1.19; Cu -2.53 -2.19 -1.19; Cu -0.01 1.62 -3.33; Cu 0.00 1.62 3.33; Cu 1.26 -4.14 0.00; Cu -1.27 -4.14 0.00; Cu 3.79 -0.29 -2.21; Cu 3.79 -0.29 2.21; Cu -3.80 -0.29 2.21; Cu 1.25 -2.58 -3.35; Cu 1.26 -2.58 3.35; Cu -3.81 -0.29 -2.21; Cu -1.27 -2.58 3.35; Cu -1.27 -2.58 -3.35; Cu -0.01 -0.66 4.39; Cu -0.01 -0.66 -4.40; Cu 3.79 1.99 -1.20; Cu 1.27 4.27 0.00; Cu 3.80 1.99 1.20; Cu -1.27 4.27 0.00; Cu -3.80 2.00 1.20; Cu -3.81 2.00 -1.20; Cu 2.52 1.62 -3.34; Cu 2.53 1.62 3.34; Cu -0.01 3.91 -2.21; Cu 0.00 3.91 2.21; Cu -2.54 1.62 3.34; Cu -2.54 1.62 -3.34; Cu -0.01 -4.50 -2.23; Cu -0.01 -4.50 2.23; Cu 2.52 -0.67 -4.40; Cu 2.53 -0.67 4.40; Cu -2.55 -0.67 4.40; Cu -2.55 -0.67 -4.40; Cu 2.53 3.92 -2.21; Cu 2.53 3.92 2.21; Cu -2.54 3.92 2.21; Cu -2.54 3.92 -2.21; Cu 1.25 1.23 -5.48; Cu 1.25 1.23 5.48; Cu 1.25 3.53 -4.37; Cu 1.25 3.53 4.38; Cu -1.28 1.23 -5.48; Cu -1.28 1.23 5.48; Cu -1.27 3.53 4.38; Cu -1.28 3.53 -4.38; Cu -0.02 -2.96 -5.49; Cu -0.01 -2.96 5.49; Cu 0.00 6.18 1.20; Cu -0.01 6.18 -1.19; Cu 1.25 -4.86 -4.39; Cu 1.26 -4.86 4.39; Cu -1.28 -4.86 4.39; Cu -1.28 -4.86 -4.39; Cu 2.52 -2.96 -5.48; Cu 2.52 -2.96 5.48; Cu -2.55 -2.96 -5.48; Cu -2.54 -2.96 5.48; Cu 1.25 -1.06 6.54; Cu 1.25 -1.06 -6.54; Cu -1.28 -1.06 -6.54; Cu -1.28 -1.06 6.54; Cu 3.78 1.23 -5.48; Cu 3.78 1.23 5.48; Cu -3.81 1.23 5.48; Cu -3.81 1.23 -5.48; Cu 1.25 5.81 -3.33; Cu 1.26 5.81 3.33; Cu -1.27 5.81 3.33; Cu -1.28 5.81 -3.33; Cu -0.02 3.14 -6.53; Cu -0.02 3.14 6.53; Cu -0.01 -6.78 -3.34; Cu -0.01 -6.78 3.34; Cu 3.78 -1.05 -6.55; Cu 3.78 -1.05 6.55; Cu -3.81 -1.05 6.55; Cu -3.82 -1.05 -6.54; Cu 2.51 3.14 -6.54; Cu 2.51 3.14 6.54; Cu -0.02 0.85 -7.63; Cu -0.02 0.85 7.64; Cu -2.54 3.14 6.54; Cu -2.55 3.14 -6.54; Cu -0.02 5.42 -5.48; Cu -0.01 5.42 5.48; Cu 2.51 0.85 -7.63; Cu 2.51 0.85 7.63; Cu -2.55 0.85 7.63; Cu -2.55 0.85 -7.63; Cu 0.00 -8.32 0.00; Cu -0.01 -5.25 6.54; Cu -0.02 -5.25 -6.54; Cu 1.24 -3.35 -7.64; Cu 1.24 -3.35 7.64; Cu -1.29 -3.35 -7.64; Cu -1.28 -3.35 7.64; Cu -0.02 -1.44 8.68; Cu -0.02 -1.43 -8.68; Cu -0.01 7.71 -4.38; Cu -0.01 7.71 4.38; Cu 2.50 -1.44 -8.68; Cu 2.50 -1.44 8.68; Cu -2.55 -1.44 -8.68; Cu -2.55 -1.44 8.68; Cu 1.24 2.76 -8.68; Cu 1.24 2.76 8.68; Cu -1.29 2.76 -8.68; Cu -1.29 2.76 8.68; Cu 1.24 5.04 -7.63; Cu 1.24 5.04 7.63; Cu -1.28 5.04 7.63; Cu -1.28 5.04 -7.63; Cu 1.24 0.47 9.80; Cu 1.24 0.47 -9.80; Cu -1.29 0.47 -9.80; Cu -1.29 0.47 9.80; Cu 1.24 -5.63 -8.68; Cu 1.24 -5.63 8.68; Cu -1.29 -5.63 -8.68; Cu -1.29 -5.63 8.68; Cu -0.03 -3.73 -9.80; Cu -0.03 -3.73 9.80; Cu 3.77 0.47 -9.80; Cu 3.77 0.47 9.80; Cu -3.82 0.46 -9.80; Cu -3.82 0.46 9.80; Cu -0.02 -7.54 7.64; Cu -0.02 -7.54 -7.64; Cu 2.50 -3.73 -9.80; Cu 2.50 -3.73 9.80; Cu -2.56 -3.73 9.80; Cu -2.56 -3.73 -9.80; Cu -0.03 4.66 9.80; Cu -0.03 4.66 -9.80; Cu 1.23 -1.81 -10.81; Cu 1.23 -1.81 10.81; Cu -1.29 -1.81 -10.81; Cu -1.29 -1.81 10.81; Cu -0.03 2.38 -10.81; Cu -0.03 2.38 10.81; Cu -0.02 6.95 -8.69; Cu -0.02 6.95 8.69; Cu 2.50 2.38 -10.81; Cu 2.50 2.38 10.81; Cu -2.56 2.38 -10.81; Cu -2.56 2.38 10.81; Cu 3.76 -1.81 -10.81; Cu 3.76 -1.81 10.81; Cu -3.82 -1.81 -10.81; Cu -3.82 -1.81 10.81; Cu -0.03 0.11 -12.00; Cu 2.50 0.11 -12.00; Cu -2.56 0.11 -12.00; Cu -0.03 -6.00 -10.81; Cu -0.03 -6.00 10.81; Cu 1.24 -4.08 -12.00; Cu -1.29 -4.08 -12.00; Cu 1.24 4.30 -12.00; Cu -1.29 4.30 -12.00; Cu -0.03 -8.28 -12.00"}, "run_times": ["relaxations with the learned potential PET-MAD, which propose the guest's sites, 3 runs (108 to 176 atoms): 102 to 273 s each on 16 vCPUs (AMD EPYC, Intel Xeon).", "r²SCAN relaxation, 5 runs (108 to 176 atoms): 95 to 440 s each on 8 vCPUs (AMD EPYC).", "r²SCAN single point, with a search for lower electronic states, in the DFT code, 2 runs (108 to 176 atoms): 354 to 761 s each on 16 vCPUs (AMD EPYC).", "r²SCAN single point, with a search for lower electronic states, in the DFT code, 5 runs (108 to 176 atoms): 29 to 57 s each on one H200.", "PBEsol stresses of the perfect crystal, for its lattice, in the DFT code (1 atoms): 4 s on 16 vCPUs (AMD EPYC).", "PBEsol single point, with a search for lower electronic states, in the DFT code, 2 runs (108 atoms): 319 to 546 s each on 8 vCPUs (AMD EPYC, Intel Xeon).", "RPBE stresses of the perfect crystal, for its lattice, in the DFT code (1 atoms): 5 s on 16 vCPUs (AMD EPYC).", "RPBE single point, with a search for lower electronic states, in the DFT code, 2 runs (108 atoms): 466 to 915 s each on 8 vCPUs (AMD EPYC).", "r²SCAN relaxation, 8 runs (176 atoms): 14 to 31 s each on one H200.", "r²SCAN single point, with a search for lower electronic states, in the DFT code, 3 runs (176 atoms): 41 to 83 s each on one H100.", "PBEsol single point, with a search for lower electronic states, in the DFT code (176 atoms): 28 s on one H100.", "PBEsol single point, with a search for lower electronic states, in the DFT code (176 atoms): 531 s on 16 vCPUs (AMD EPYC).", "RPBE single point, with a search for lower electronic states, in the DFT code (176 atoms): 35 s on one H100.", "RPBE single point, with a search for lower electronic states, in the DFT code (176 atoms): 399 s on 16 vCPUs (AMD EPYC).", "r²SCAN relaxation (176 atoms): 170 s on 16 vCPUs (AMD EPYC).", "r²SCAN relaxation (176 atoms): 27 s on one H100.", "PBEsol single point, with a search for lower electronic states, in the DFT code, 3 runs (176 atoms): 33 to 41 s each on one H200.", "RPBE single point, with a search for lower electronic states, in the DFT code, 3 runs (176 atoms): 33 to 39 s each on one H200."]}